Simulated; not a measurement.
{"material": "F-43m CdS(100) on Cmcm SnSe(010)", "family": "junctions of semiconductors and insulators", "design": {"substrate": "SnSe Cmcm", "film": "CdS F-43m", "fit": 1}, "method": "One abrupt interface between two stoichiometric slabs in vacuum, at 0 K, with the film strained to the substrate. Indices are on the axes of each space group's standard setting. Each crystal was relaxed beforehand in r²SCAN+rVV10 in VASP. The learned potential PET-MAD ranked its faces and endings, and with D3 chose the arrangement, and but for magnetic metals and some other magnets set the film's thinning and inner displacements and each slab's far face, which DFT holds as they are. r²SCAN+rVV10 in our DFT code (PAW, 480 eV, dipole correction) relaxed up to 6 Å on each side of the interface, and the same atoms of each slab alone, for up to three pairs of endings. The values are those of the pair with the highest work of separation less the cost of its two cuts, which is the potential's less what the bare slabs gain in DFT. Band edges are those of the unstrained bulk crystals in HSE06, plus any spin–orbit shift from r²SCAN in VASP, lined up by the atoms' potentials in each slab's middle, and followed to the interface along any field there.", "check_against_measurements": {"summary": "The valence offsets were compared with published measurements on 103 pairs, whatever face was measured, and the conduction offsets on 40, many of them derived from measured gaps. They were 0.91 and 0.93 eV off (root mean square). Half of the valence offsets were within 0.38 eV, but 19 missed by over 1 eV, and the worst by 3.9 eV. Sorted afterwards, those with a face that is said to be made neutral by a partly filled plane, or with a warning of a field, did no better than predicting no change, and those with a gap of over 6 eV were about 1.2 eV off. The work and the dipole are unchecked. About a fifth of the library was added after this comparison: most of its magnets, ordered alloys and semimetals, every crystal of over 24 atoms, and those with Pr, Nd or a noble gas.", "properties": {"valence offset": {"bar": "missed, with a mean error in a change of 0.92 eV, against a bar of 0.35 and 1.76 for predicting no change", "least_change_taken_as_resolved": "0.95 eV"}, "conduction offset": {"bar": "missed, with a mean error in a change of 0.70 eV, against a bar of 0.35 and 1.42 for predicting no change", "least_change_taken_as_resolved": "0.95 eV"}}}, "known_limit": "Our DFT code often warns that a k-mesh, which is shifted off Γ, lacks the crystal's symmetry. For 107 bulk crystals with that warning, the HSE06 gaps were within 0.1 eV of VASP's. Its effect on the slabs is untested.", "warnings": ["Nothing tests how far the two crystals would react in time, or whether this interface could be grown. Other faces, endings or oxygen contents can give very different values."], "caution": "Some of these results are doubtful; see the notes after them.", "substrate": {"formula": "SnSe", "space_group": "Cmcm", "lattice_lengths_A": [4.255, 11.738, 4.228], "face": "(010)", "cells_in_the_ending": 1, "outer_planes_before_relaxing": "SnSe, SnSe at 2.8 Å", "on_the_relaxed_bare_face": "each element's outermost atom lies at a depth of 0.0 Å for Sn and 0.3 Å for Se", "hse06_gap_eV": 0.49, "r2scan_rvv10_gap_without_spin_orbit_coupling_eV": 0.32, "spin_orbit_coupling_included": true, "bare_ionisation_energy_eV": 4.45, "bare_electron_affinity_eV": 3.96}, "film": {"formula": "CdS", "space_group": "F-43m", "lattice_lengths_A": [5.862, 5.862, 5.862], "face": "(100)", "cells_in_the_ending": 2, "outer_planes_before_relaxing": "Cd, S₂ at 1.5 Å, Cd₂ at 2.9 Å", "on_the_relaxed_bare_face": "each element's outermost atom lies at a depth of 0.0 Å for Cd and 0.2 Å for S", "note": "The lattice lengths are the unstrained crystal's, and the bare levels the strained film's.", "hse06_gap_eV": 2.11, "r2scan_rvv10_gap_without_spin_orbit_coupling_eV": 1.5, "spin_orbit_coupling_included": true, "bare_ionisation_energy_eV": 6.27, "bare_electron_affinity_eV": 4.16}, "fit": "2 cells of CdS(100) on 2 of SnSe(010), with [001] along [101], in 36.0 Å² and 64 atoms; the film is strained by +2.7% and +2.0% in the plane and −3.8% along its normal", "values": {"valence_offset_eV": -1.34, "conduction_offset_eV": 0.28, "work_of_separation_J_per_m2": 0.47, "shortest_distance_across_A": 2.84, "interface_dipole_eV": 0.48, "alignment": "straddling (type I), with the lower conduction edge in SnSe and the higher valence edge in SnSe"}, "standard_errors": {}, "definitions": {"valence_offset_eV": "The film's valence edge less the substrate's.", "conduction_offset_eV": "The film's conduction edge less the substrate's.", "work_of_separation_J_per_m2": "The energy to part the interface into two relaxed slabs, with the film still strained.", "shortest_distance_across_A": "The shortest distance between an atom of the substrate and one of the film.", "interface_dipole_eV": "How far joining raises the film's levels against the substrate's, from where a common vacuum level puts them."}, "search": ["the learned potential PET-MAD, with D3's dispersion, relaxed 32 placings of 2 pairs of endings, and has a work of separation of 0.47 J/m² for this one", "SnSe ends, before relaxing and in one cell of its face, in SnSe, SnSe at 2.8 Å", "CdS(100) is made neutral by a partly filled outer plane, and ends, before relaxing and in 2 cells of its face, in Cd, S₂ at 1.5 Å, Cd₂ at 2.9 Å"], "other_endings": ["in the same DFT with CdS ending in S, Cd₂ at 1.5 Å, S₂ at 2.9 Å, which ranks 0.51 J/m² behind: valence offset −2.32 eV, conduction offset −0.70 eV, dipole +1.00 eV and work of separation 0.26 J/m², with a bare ionisation energy of 7.77 eV for CdS and S–Sn nearest across (its joined cell's furthest atom, of Cd, moved 0.46 Å; less sure, for a field in a slab and charge in r²SCAN's own bands)"], "bonding": "shortest distance across 2.84 Å (Cd–Se, the film's atom first); contacts within 1.17 times their covalent radii and 0.7 Å of both atoms' shortest: Cd–Se 2.8 per nm² at 2.84 Å", "structure": {"cell_A": [[4.228, 4.255, 0.0], [-4.228, 4.255, 0.0], [0.0, 0.0, 57.6]], "symbols": "Sn Se Se Sn Sn Se Se Sn Sn Se Se Sn Sn Se Se Sn Sn Se Se Sn Sn Se Se Sn Sn Se Se Sn Sn Se Se Sn Cd S S Cd Cd S S Cd Cd S S Cd Cd S S Cd Cd S S Cd Cd S S Cd Cd S S Cd Cd S S Cd", "substrate_atoms": 32, "positions_from_the_learned_potential_A": [[-3.31, 4.09, 6.96], [-1.04, 6.31, 7.21], [-3.16, 4.18, 9.66], [-1.21, 6.19, 9.91], [1.06, 2.13, 12.9], [-1.06, 4.26, 13.14], [1.06, 2.13, 15.6], [-1.06, 4.26, 15.85], [-3.17, 4.26, 18.77], [-1.06, 6.38, 19.01], [-3.17, 4.26, 21.47], [-1.06, 6.38, 21.72], [0.91, 1.85, 24.69], [3.19, 4.11, 24.95], [0.94, 2.15, 27.38], [-1.11, 3.96, 27.75], [0.92, 4.09, 6.96], [-1.04, 2.06, 7.21], [1.07, 4.18, 9.66], [-1.21, 1.94, 9.91], [1.06, 6.38, 12.9], [3.17, 4.26, 13.14], [1.06, 6.38, 15.6], [3.17, 4.26, 15.85], [1.06, 4.26, 18.77], [-1.06, 2.13, 19.01], [1.06, 4.26, 21.47], [-1.06, 2.13, 21.72], [0.73, 6.22, 24.63], [-1.21, 4.29, 24.98], [1.16, 6.21, 27.41], [2.94, 4.07, 27.67], [0.64, 2.5, 50.64], [0.63, 4.83, 50.48], [-3.59, 4.43, 50.49], [-1.48, 4.62, 49.04], [2.76, 4.62, 49.04], [-1.49, 6.75, 47.61], [-1.46, 2.49, 47.61], [0.64, 2.49, 46.21], [0.64, 6.74, 46.21], [0.64, 4.61, 44.81], [-3.59, 4.61, 44.81], [-1.48, 4.61, 43.39], [2.75, 4.61, 43.39], [-1.48, 6.74, 41.99], [-1.48, 2.49, 41.99], [0.64, 2.49, 40.57], [0.64, 6.74, 40.57], [0.64, 4.61, 39.17], [-3.59, 4.61, 39.17], [-1.48, 4.61, 37.75], [2.75, 4.61, 37.75], [-1.48, 6.74, 36.35], [-1.48, 2.49, 36.35], [0.64, 2.49, 34.93], [0.64, 6.74, 34.93], [0.64, 4.62, 33.54], [-3.6, 4.6, 33.55], [-1.48, 4.59, 32.14], [2.76, 4.59, 32.12], [-1.7, 6.72, 30.73], [-1.29, 2.48, 30.7], [0.61, 6.66, 30.15]], "relaxed_positions_A": [[-3.31, 4.09, 6.96], [-1.04, 6.31, 7.21], [-3.16, 4.18, 9.66], [-1.21, 6.19, 9.91], [1.06, 2.13, 12.9], [-1.06, 4.26, 13.14], [1.06, 2.13, 15.6], [-1.06, 4.26, 15.85], [-3.17, 4.26, 18.77], [-1.06, 6.38, 19.01], [-3.17, 4.26, 21.47], [-1.06, 6.38, 21.72], [0.91, 1.89, 24.67], [3.14, 4.17, 24.91], [0.96, 2.14, 27.36], [-1.12, 3.99, 27.69], [0.92, 4.09, 6.96], [-1.04, 2.06, 7.21], [1.07, 4.18, 9.66], [-1.21, 1.94, 9.91], [1.06, 6.38, 12.9], [3.17, 4.26, 13.14], [1.06, 6.38, 15.6], [3.17, 4.26, 15.85], [1.06, 4.26, 18.77], [-1.06, 2.13, 19.01], [1.06, 4.26, 21.47], [-1.06, 2.13, 21.72], [0.73, 6.24, 24.63], [-1.18, 4.25, 24.94], [1.06, 6.29, 27.41], [2.94, 4.1, 27.64], [0.66, 2.48, 50.65], [0.66, 4.81, 50.49], [-3.56, 4.4, 50.5], [-1.45, 4.59, 49.05], [2.78, 4.59, 49.06], [-1.46, 6.72, 47.63], [-1.44, 2.47, 47.63], [0.67, 2.46, 46.22], [0.67, 6.71, 46.22], [0.67, 4.59, 44.82], [-3.56, 4.59, 44.82], [-1.45, 4.59, 43.4], [2.78, 4.59, 43.4], [-1.45, 6.72, 42.0], [-1.45, 2.46, 42.0], [0.67, 2.46, 40.59], [0.67, 6.71, 40.59], [0.67, 4.59, 39.19], [-3.56, 4.59, 39.19], [-1.45, 4.59, 37.77], [2.78, 4.59, 37.77], [-1.45, 6.72, 36.37], [-1.45, 2.46, 36.37], [0.67, 2.46, 34.95], [0.67, 6.71, 34.95], [0.67, 4.6, 33.55], [-3.56, 4.58, 33.56], [-1.46, 4.57, 32.14], [2.79, 4.56, 32.13], [-1.65, 6.7, 30.71], [-1.22, 2.45, 30.71], [0.67, 6.63, 30.21]], "largest_force_eV_per_A": 0.009}, "notes_on_the_results": {"warnings": ["CdS's bare levels, and so the dipole, are those of its partly filled plane, and may be far from a real surface's. So may the line-up, where the crystals hardly bond.", "Alone, the slab of CdS has rearranged, moving an atom of Cd by 1.2 Å, much as in the joined cell. Its bare levels are that slab's, and the work is measured against it."]}, "run_times": ["structure search with the learned potential PET-MAD and D3 (64 atoms): 113 s on 16 vCPUs (AMD EPYC).", "r²SCAN+rVV10 potentials and edges of a bulk crystal in our DFT code, 2 runs (2 to 4 atoms): 6 to 13 s each on 16 vCPUs (AMD EPYC, Intel Xeon).", "HSE06 band edges of a bulk crystal in our DFT code, 2 runs (2 to 4 atoms): 7 to 9 s each on 16 vCPUs (AMD EPYC, Intel Xeon).", "r²SCAN+rVV10 relaxation of a slab in our DFT code, 5 runs (32 to 64 atoms): 24 to 540 s each on 16 vCPUs (AMD EPYC).", "r²SCAN+rVV10 single point of a slab in our DFT code, 5 runs (32 to 64 atoms): 21 to 104 s each on 16 vCPUs (AMD EPYC, Intel Xeon)."]}